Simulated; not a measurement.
{"property": "how strain changes a point defect's energies", "host": "hexagonal La2O3", "formula": "La2O3", "defect": "Fe on a site of La", "symbol": "Fe_La", "method": "Plane-wave PAW DFT, in a supercell of 120 sites with one k-point away from Γ, Gaussian smearing of 0.01 eV and no symmetry, at 0 K and without vibrations, dispersion or spin–orbit coupling. Each charge starts from its own lowest site, structure and spin, which a search of many sites, rebonded shapes and random moves had found in r²SCAN and HSE06, without strain. HSE06 relaxed the atoms to 0.005 eV/Å without strain, and to 0.01 at each strain of the series. DD-r²SCAN and r²SCAN each moved the atoms again, without strain. Each method has its own lattice and elastic constants, and its cutoff's middle is 510 eV in HSE06, 570 eV in DD-r²SCAN and 570 eV in r²SCAN. DD-r²SCAN is a dielectric-dependent global hybrid on r²SCAN, whose 22.5% of exact exchange is the inverse of r²SCAN's optical permittivity. Each relaxed cell was searched for lower electronic states, with an open shell's net spin held. A strained one starts from the unstrained structure and magnetic order, so another form may come lower under strain. Dipoles come from the stress less the perfect supercell's, averaged over the defect's own symmetry. Charged formation energies have Kumagai and Oba's correction, with r²SCAN's static permittivity and its slope in the strain. Their dipoles take the band edge's own slope, in place of the program's estimated offset.", "known_error": "Against measurements, and as a share of their mean size, HSE06 missed the volumes of 12 dopants in Si, Ge, GaAs and diamond by 20% on average, the pressure shifts of 16 levels in Si, Ge, GaAs and InP by 19%, and the traceless dipoles of 6 defects in Si and diamond by 26%, with every clear sign right. Most of those levels' shifts are largely the band's own. No other host was checked, and so no oxide or nitride.", "definitions": "Strain and stress are positive in tension. The conventional cell's a lies along x and its b in the plane of x and y, and tensors are listed as xx, yy, zz, yz, xz and xy. The elastic dipole is minus the formation energy's slope in the strain, with the atoms' chemical potentials fixed. The relaxation volume is that energy's slope in the pressure, where 1 Å³ is 6.24 meV/GPa. It's the crystal's change of volume at a fixed number of sites. An atom's listed neighbours are only its nearest, and may leave out bonds that are over about a tenth longer. A charged defect's values depend on where its electrons go, and have the Fermi level tied to the valence band's top unless they name the conduction band. Where a strain splits either edge, dipoles and slopes take its mean, while the series takes the highest valence state and the lowest conduction one. In this host two valleys of the valence band's top are nearly level, so its slope is a blend of theirs. Under biaxial strain the crystal is a film on the named plane with a free face, and under uniaxial stress a bar along the named direction with free sides, both by linear elasticity. Slopes are for the printed orientation under each equivalent plane or direction. The series takes at each sign the one that lowers the energy most, as if the defect could turn. Each charge is oriented and turned by itself, so the difference of two charges' printed slopes needn't be a level's. The values hold only for the printed form and its copies under the host's symmetry. Any form on an unlike site or along an unlike bond wasn't strained, though it can lie close in energy and have slopes of the other sign.", "notes": ["By the search it can also take the charge -2, -1 and +4, at which it wasn't strained.", "All the methods share a supercell and k-point that needn't have the host's symmetry. Where an unpaired electron has nearly equal orbitals to choose from, that can pick one or turn the dipole."], "host_crystal": {"space_group": "P-3m1", "a_b_c_Å": {"HSE06": [3.919, 3.919, 6.139], "DD-r²SCAN": [3.923, 3.923, 6.111], "r²SCAN": [3.935, 3.935, 6.127]}, "volume_per_atom_Å3": {"HSE06": 16.33, "DD-r²SCAN": 16.29, "r²SCAN": 16.43}, "bulk_modulus_GPa": {"HSE06": 117, "DD-r²SCAN": 121, "r²SCAN": 116}, "elastic_constants_in_HSE06_GPa": {"C11": 215, "C12": 127, "C13": 83, "C14": 35, "C24": -35, "C33": 138, "C44": 63, "C56": 35, "C66": 44}, "band_gap_eV": {"HSE06": 5.28, "DD-r²SCAN": 6.05, "r²SCAN": 4.23}, "gap_under_pressure_meV_per_GPa": {"HSE06": 5.2, "DD-r²SCAN": 3.0, "r²SCAN": 1.8}, "dipole_to_add_per_unit_charge_for_the_conduction_band_in_HSE06_eV": [3.6, 3.6, -1.3, 0.0, 0.0, 0.0]}, "states": [{"charge": 2, "net_spin_μB": 7, "structure_in_HSE06": {"point_group_within_0.04_Å": "1", "in_words": "One Fe has 4 O at 1.91 Å, and lies 0.53 Å from a site of La, which in the perfect crystal has 7 neighbours at a mean 2.53 Å. The host's other largest moves are O by 1.01 Å, O by 0.37 Å, O by 0.36 Å and O by 0.35 Å. The largest moments, in μB, are 4.12 on Fe, 0.77 on O, 0.77 on O and 0.44 on O.", "nearest_atoms_Å": ["Fe 0.00 0.00 0.00", "O 1.53 0.88 0.73", "O 0.03 -1.91 0.00", "O -1.64 0.97 0.00", "O 0.18 0.10 -1.90", "O -0.01 2.44 2.17", "O 2.11 -1.24 2.18", "O -2.18 -1.26 2.23"]}, "Bader_charges_and_volumes_in_HSE06": "Fe +1.80 e and 10.4 Å³; the perfect host's La +2.13 e and 18.6 Å³; the perfect host's O -1.42 e and 14.8 Å³", "elastic_dipole_eV": {"HSE06": [-5.3, -6.7, 2.8, -0.3, -0.9, 1.4], "DD-r²SCAN": [-6.0, -7.4, 2.6, -0.6, -1.0, 1.2], "r²SCAN": [-7.5, -9.1, 2.9, -0.4, -0.7, 1.4]}, "relaxation_volume_Å3": {"HSE06": -0.8, "DD-r²SCAN": -1.1, "r²SCAN": -1.7}, "relaxation_volume_with_the_Fermi_level_at_the_conduction_band_Å3": {"HSE06": 0.9, "DD-r²SCAN": -0.1, "r²SCAN": -1.1}, "slopes_of_the_formation_energy": {"meV_per_%_of_biaxial_strain": {"(0 0 1)": {"HSE06": 154, "DD-r²SCAN": 167, "r²SCAN": 202}}, "meV_per_%_of_strain_under_uniaxial_stress": {"[1 0 0]": {"HSE06": 12, "DD-r²SCAN": 16, "r²SCAN": 22}, "[1 1 0]": {"HSE06": 7, "DD-r²SCAN": 16, "r²SCAN": 22}, "[0 1 0]": {"HSE06": 60, "DD-r²SCAN": 64, "r²SCAN": 72}}}}, {"charge": 1, "net_spin_μB": 6, "structure_in_HSE06": {"point_group_within_0.04_Å": "m", "in_words": "One Fe has 4 O at 1.90 to 1.92 Å, and lies 0.71 Å from a site of La, which in the perfect crystal has 7 neighbours at a mean 2.53 Å. The host's other largest moves are O by 0.39 Å, O by 0.39 Å, O by 0.39 Å and O by 0.35 Å. The largest moments, in μB, are 4.11 on Fe, 0.82 on O, 0.23 on O and 0.23 on O.", "nearest_atoms_Å": ["Fe 0.00 0.00 0.00", "O 1.61 0.98 0.17", "O -1.61 0.99 0.17", "O 0.00 -1.90 0.11", "O 0.00 0.01 -1.92", "O 0.00 2.37 2.30", "O -2.26 -1.27 2.36"]}, "Bader_charges_and_volumes_in_HSE06": "Fe +1.79 e and 10.6 Å³", "elastic_dipole_eV": {"HSE06": [-5.3, -6.7, 1.9, -2.3, 0.0, 0.0], "DD-r²SCAN": [-6.4, -7.7, 1.2, -2.3, 0.0, 0.0], "r²SCAN": [-7.2, -8.4, 1.1, -2.2, 0.0, 0.0]}, "relaxation_volume_Å3": {"HSE06": -1.5, "DD-r²SCAN": -2.4, "r²SCAN": -3.0}, "relaxation_volume_with_the_Fermi_level_at_the_conduction_band_Å3": {"HSE06": -0.7, "DD-r²SCAN": -1.9, "r²SCAN": -2.7}, "slopes_of_the_formation_energy": {"meV_per_%_of_biaxial_strain": {"(0 0 1)": {"HSE06": 142, "DD-r²SCAN": 156, "r²SCAN": 170}}, "meV_per_%_of_strain_under_uniaxial_stress": {"[1 0 0]": {"HSE06": -9, "DD-r²SCAN": 1, "r²SCAN": 6}, "[1 1 0], [0 1 0]": {"HSE06": 40, "DD-r²SCAN": 45, "r²SCAN": 46}}}}, {"charge": 0, "net_spin_μB": 5, "structure_in_HSE06": {"point_group_within_0.04_Å": "m", "in_words": "One Fe has 4 O at 1.90 to 1.92 Å, and lies 0.76 Å from a site of La, which in the perfect crystal has 7 neighbours at a mean 2.53 Å. The host's other largest moves are O by 0.38 Å, O by 0.37 Å, O by 0.37 Å and O by 0.35 Å. The largest moments, in μB, are 4.11 on Fe, 0.19 on O, 0.19 on O and 0.19 on O.", "nearest_atoms_Å": ["Fe 0.00 0.00 0.00", "O 0.00 -1.89 0.12", "O 1.64 0.95 0.12", "O -1.64 0.95 0.12", "O 0.00 0.00 -1.92", "O 0.00 2.60 2.35"]}, "Bader_charges_and_volumes_in_HSE06": "Fe +1.79 e and 10.7 Å³", "elastic_dipole_eV": {"HSE06": [-6.9, -7.0, 1.8, 0.0, 0.0, 0.0], "DD-r²SCAN": [-8.3, -8.3, 0.9, 0.0, 0.0, 0.0], "r²SCAN": [-7.8, -7.9, 0.7, 0.0, 0.0, 0.0]}, "relaxation_volume_Å3": {"HSE06": -2.1, "DD-r²SCAN": -3.3, "r²SCAN": -3.3}, "slopes_of_the_formation_energy": {"meV_per_%_of_biaxial_strain": {"(0 0 1)": {"HSE06": 160, "DD-r²SCAN": 178, "r²SCAN": 167}}, "meV_per_%_of_strain_under_uniaxial_stress": {"[1 0 0]": {"HSE06": 26, "DD-r²SCAN": 34, "r²SCAN": 31}, "[1 1 0], [0 1 0]": {"HSE06": 28, "DD-r²SCAN": 34, "r²SCAN": 32}}}}], "levels": [{"transition": "(+2/+1)", "above_the_valence_band_eV": {"HSE06": 0.65, "DD-r²SCAN": 1.17, "r²SCAN": 0.05}, "growth_of_its_distance_from_the_valence_band_meV_per_GPa": {"HSE06": -5, "DD-r²SCAN": -8, "r²SCAN": -8}, "growth_of_its_distance_from_the_conduction_band_meV_per_GPa": {"HSE06": 10, "DD-r²SCAN": 11, "r²SCAN": 10}}, {"transition": "(+1/0)", "above_the_valence_band_eV": {"HSE06": 0.68, "DD-r²SCAN": 1.22, "r²SCAN": 0.06}, "growth_of_its_distance_from_the_valence_band_meV_per_GPa": {"HSE06": -3, "DD-r²SCAN": -6, "r²SCAN": -2}, "growth_of_its_distance_from_the_conduction_band_meV_per_GPa": {"HSE06": 9, "DD-r²SCAN": 9, "r²SCAN": 4}}], "agreement_of_the_methods": "Each of the defect's volumes and slopes has 3 methods. Of the 19 that aren't close to zero, they differ on the sign of 2 (the volume of the charge +2 at the conduction band and the uniaxial slope for the charge +1 on [1 0 0]), and their range is a median 42% of the largest size. They agree on the order of the charges' volumes.", "series_in_HSE06": {"hydrostatic_pressure": {"volume_change_%": [-1.5, 0.0, 1.5], "pressure_GPa": [1.81, 0.0, -1.7], "band_gap_eV": [5.284, 5.28, 5.272], "charge_+2": {"change_in_formation_energy_meV": [-10, 0, -2], "the_same_at_the_conduction_band_meV": [-1, 0, -18], "mean_distance_from_Fe_to_its_4_nearest_O_Å": [1.904, 1.907, 1.911]}, "charge_+1": {"change_in_formation_energy_meV": [-22, 0, 6], "the_same_at_the_conduction_band_meV": [-17, 0, -2], "mean_distance_from_Fe_to_its_4_nearest_O_Å": [1.9, 1.902, 1.904]}, "charge_0": {"change_in_formation_energy_meV": [-32, 0, 13], "mean_distance_from_Fe_to_its_4_nearest_O_Å": [1.902, 1.904, 1.905]}, "(+2/+1)_above_the_valence_band_eV": [0.642, 0.655, 0.663], "(+1/0)_above_the_valence_band_eV": [0.673, 0.684, 0.691]}, "biaxial_strain_on_(0 0 1)": {"strain_%": [-2.0, -1.0, 0.0, 1.0, 2.0], "stress_GPa": [-5.24, -2.52, 0.0, 2.3, 4.39], "volume_change_per_unit_strain": 0.79, "band_gap_eV": [5.377, 5.353, 5.28, 5.163, 5.05], "rise_of_the_valence_top_beyond_its_mean_slope_meV": [62, 15, 0, 29, 56], "charge_+2": {"change_in_formation_energy_meV": [-256, -143, 0, 193, 340], "the_same_at_the_conduction_band_meV": [-61, 4, 0, -40, -119], "mean_distance_from_Fe_to_its_4_nearest_O_Å": [1.893, 1.901, 1.907, 1.913, 1.918]}, "charge_+1": {"change_in_formation_energy_meV": [-284, -142, 0, 154, 269], "the_same_at_the_conduction_band_meV": [-187, -69, 0, 37, 40], "mean_distance_from_Fe_to_its_4_nearest_O_Å": [1.886, 1.894, 1.902, 1.909, 1.914]}, "charge_0": {"change_in_formation_energy_meV": [-380, -176, 0, 144, 250], "mean_distance_from_Fe_to_its_4_nearest_O_Å": [1.889, 1.897, 1.904, 1.91, 1.914]}, "(+2/+1)_above_the_valence_band_eV": [0.626, 0.655, 0.655, 0.616, 0.584], "(+1/0)_above_the_valence_band_eV": [0.587, 0.65, 0.684, 0.674, 0.664], "notes": ["At -2% and -1%, the two levels of the charge +1 are in reverse order, so it isn't stable at any Fermi level there."]}, "uniaxial_stress_along_[1 0 0]_unless_another_is_named": {"strain_%": [-1.0, 0.0, 1.0], "stress_GPa": [-0.83, 0.0, 0.81], "volume_change_per_unit_strain": 0.13, "band_gap_eV": [5.257, 5.28, 5.249], "rise_of_the_valence_top_beyond_its_mean_slope_meV": [35, 0, 14], "charge_+2": {"direction": ["[0 1 0]", null, "[1 1 0]"], "change_in_formation_energy_meV": [13, 0, 35], "the_same_at_the_conduction_band_meV": [-33, 0, -26], "mean_distance_from_Fe_to_its_4_nearest_O_Å": [1.905, 1.907, 1.908]}, "charge_+1": {"direction": ["[1 1 0]", null, "[1 0 0]"], "change_in_formation_energy_meV": [-6, 0, 3], "the_same_at_the_conduction_band_meV": [-29, 0, -28], "mean_distance_from_Fe_to_its_4_nearest_O_Å": [1.9, 1.902, 1.902]}, "charge_0": {"direction": ["[1 1 0]", null, "[1 0 0]"], "change_in_formation_energy_meV": [-32, 0, 22], "mean_distance_from_Fe_to_its_4_nearest_O_Å": [1.903, 1.904, 1.905]}, "(+2/+1)_above_the_valence_band_eV": [0.636, 0.655, 0.622], "(+1/0)_above_the_valence_band_eV": [0.658, 0.684, 0.703]}}, "run_times": ["HSE06 relaxation and search for lower states of the perfect supercell, in the DFT code (120 atoms): 48 s on one H200.", "HSE06 relaxation and search for lower states, in the DFT code, 3 runs (120 atoms): 1,309 to 3,766 s each on 16 vCPUs (AMD EPYC, AMD EPYC 9755, Intel Xeon 6975P-C).", "HSE06 relaxations and searches for lower states under strain of the perfect supercell, in the DFT code, 5 runs (120 atoms): 47 to 87 s each on one H200.", "HSE06 relaxations and searches for lower states under strain, in the DFT code, 3 runs (120 atoms): 6,673 to 19,093 s each on 16 vCPUs (AMD EPYC, Intel Xeon).", "DD-r²SCAN relaxation and search for lower states of the perfect supercell, in the DFT code (120 atoms): 39 s on one H200.", "DD-r²SCAN relaxation and search for lower states, in the DFT code, 3 runs (120 atoms): 49 to 81 s each on one H100.", "r²SCAN relaxation and search for lower states of the perfect supercell, in the DFT code (120 atoms): 177 s on 8 vCPUs (AMD EPYC).", "r²SCAN relaxation and search for lower states, in the DFT code, 3 runs (120 atoms): 323 to 898 s each on 8 vCPUs (AMD EPYC)."]}